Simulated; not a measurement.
{"property": "nucleation of a metal on a surface: a small cluster, flat against heaped", "metal": "Mn", "atoms": 5, "substrate": "Ru(0001)", "series": ["Mn clusters on Ru(0001), by the number of atoms", "Clusters of 5 atoms on Ru(0001), by the metal", "Clusters of 5 Mn atoms, by the substrate"], "slab": "The slab was cut from the bulk crystal, and its lowest 32 atoms are held. Its cell has 64 atoms.", "method": "Plane-wave PAW DFT, with a dipole correction, a 3×3 k-mesh and 0.15 eV of Gaussian smearing, from which the energies are extrapolated to none. r²SCAN+rVV10 (cutoff 510 eV) chose the structures. RPBE (420 eV) and PBEsol (420 eV) relaxed those again wherever they give a value, with no wider search. Each of these has its own lattice constant, with r²SCAN+rVV10's c/a. In the DFT code each final energy had a search for lower electronic states with collinear spins, which doesn't try every magnetic order. There is no spin–orbit, zero-point or thermal term, and no vibrations were calculated. The free atom is in each method's lowest state, which needn't be the real atom's.", "search": "The learned potentials PET-MAD-S v1.6.0 and PET-OMat-S v1.0.0 (with D3) relaxed 220 random, grown and altered starts, and any that split or came within 4.3 Å of its periodic image was dropped. r²SCAN+rVV10 at 450 eV on a 2×2 k-mesh shifted off Γ began to relax 22 of their low structures, and went on with 8, of which 2 had the full settings. A potential also chose some of the relaxations' steps, but every structure here ends on DFT's own forces (at most 0.06 eV/Å, or 0.08 in the other relaxed methods).", "definitions": "A cluster is heaped if an atom sits on top of others, or stands over 1.2 Å above one and clearly further from the slab, so an upright one counts. Any other is called flat, and can be tilted, puckered or even three-dimensional. Either may be a saddle. One under which a bond of the slab has parted counts apart, as reacted. Reactions, alloying and defects weren't searched for. But for their difference, the energies are of the lower of flat and heaped, and a positive binding is a gain.", "known_errors": "This method missed our own marks against measurements. In r²SCAN+rVV10, dimers' binding on metals had a median error of 47% (0.09 eV; always guessing the measured median gives 34%), too strong in 6 of 14, with the right sign in 10 of 11 changes over 0.1 eV. Lone atoms' binding, nearly all on metals, had a median error of 26% (0.53 eV; always guessing the measured median gives 15%), too strong in 21 of 26, with the right sign in 48 of 62 changes over 0.1 eV. Whether the flat cluster of six is the lower gave the observed wetting in 50 of 59 pairs, and wrongly said 'wets' in 9 and 'does not wet' in 0, while guessing that metals alone are wetted gets 50. No nitride, silica or passivated face was among these. A search of twice the effort from another seed, on 25 random pairs of this sort, ended over 0.1 eV lower for 8 of 129 structures and as much higher for 1 (by at most 1.2 eV, or 11% of that one's binding against free atoms). It found 6 forms that the first hadn't, and missed 3. With a denser mesh (and a metal one layer thicker) or a wider sheet, the binding per atom of 12 clusters of four against free atoms moved by at most 0.09 eV (2%). Heaped less flat moved by at most 0.11 eV (10% of its mean size), but for one case whose new search missed the lowest heap, by 2.0 eV.", "doubts": ["Some of these results are doubtful; see the notes after them."], "energies_eV": {"heaped less flat, for the whole cluster (positive if flat is lower)": {"r²SCAN+rVV10": 1.61, "RPBE": 1.27, "PBEsol": 1.43}, "binding per atom, against lone adatoms": {"r²SCAN+rVV10": 0.1, "RPBE": 0.14, "PBEsol": 0.21}, "binding of the last atom, against a lone adatom": {"r²SCAN+rVV10": 0.24, "RPBE": 0.27, "PBEsol": 0.38}, "binding per atom, against free atoms": {"r²SCAN+rVV10": 3.74, "RPBE": 3.2, "PBEsol": 4.2}, "binding against two clusters, of 3 and 2 atoms": {"r²SCAN+rVV10": 0.28, "RPBE": 0.34, "PBEsol": 0.52}}, "agreement_on_the_sign": {"heaped less flat, for the whole cluster (positive if flat is lower)": "all 3 methods agree", "binding per atom, against lone adatoms": "all 3 methods agree"}, "structures_in_r²SCAN+rVV10": {"surface_cell_ang": [[10.79, 0.0], [5.39, 9.34]], "flat": {"shape": "planar", "raised_atoms": 0, "distances_between_neighbours_ang": [2.79, 2.8, 2.81, 2.83, 2.87, 2.87, 2.89], "each_atom's_nearest_in_the_slab_ang": ["Ru 2.54, Ru 2.56, Ru 2.62", "Ru 2.53, Ru 2.57, Ru 2.60", "Ru 2.56, Ru 2.59, Ru 2.62", "Ru 2.50, Ru 2.59, Ru 2.59", "Ru 2.55, Ru 2.55, Ru 2.56"], "heights_over_the_clean_slab's_highest_atom_but_H_ang": [2.06, 2.06, 2.11, 2.03, 2.02], "largest_move_of_a_slab_atom_but_H_ang": 0.07, "bader_charge_e": 2.1, "atoms'_Hirshfeld_moments_muB": [4.3, -4.2, -4.2, 4.3, 4.2], "moment_of_the_cell_muB": 3.9, "work_function_eV": 3.89, "binding_within_the_cluster_lifted_off_and_frozen_eV": 4.48, "binding_of_that_frozen_cluster_to_the_slab_eV": 14.24, "distance_to_its_periodic_image_ang": 5.2, "atoms_from_its_middle_ang": ["Mn -0.57 -1.96 0.01", "Mn -2.04 0.51 0.00", "Mn 0.85 0.46 0.05", "Mn 2.30 -1.92 -0.02", "Mn -0.54 2.91 -0.04"], "nearest_slab_atoms_ang": ["Ru 3.55 -2.65 -2.06", "Ru -3.31 -0.31 -2.04", "Ru 0.81 -2.65 -2.01", "Ru 0.84 2.08 -2.01", "Ru -0.56 4.46 -2.05", "Ru -1.96 -2.64 -2.03", "Ru 2.19 -0.26 -2.01", "Ru -1.94 2.09 -2.02", "Ru -0.57 -0.27 -2.00"]}, "heaped": {"shape": "three-dimensional", "raised_atoms": 1, "distances_between_neighbours_ang": [2.54, 2.54, 2.77, 2.77, 2.78, 2.78, 2.98, 3.08, 3.08], "each_atom's_nearest_in_the_slab_ang": ["Ru 2.50, Ru 2.56, Ru 2.65", "Ru 2.57, Ru 2.64, Ru 2.64", "Ru 4.09", "Ru 2.60, Ru 2.60, Ru 2.62", "Ru 2.50, Ru 2.56, Ru 2.65"], "heights_over_the_clean_slab's_highest_atom_but_H_ang": [2.04, 2.1, 4.06, 2.1, 2.04], "largest_move_of_a_slab_atom_but_H_ang": 0.07, "bader_charge_e": 1.71, "atoms'_Hirshfeld_moments_muB": [-4.0, 4.3, 4.7, 4.3, -4.0], "moment_of_the_cell_muB": 5.0, "work_function_eV": 3.84, "binding_within_the_cluster_lifted_off_and_frozen_eV": 5.39, "binding_of_that_frozen_cluster_to_the_slab_eV": 11.73, "distance_to_its_periodic_image_ang": 7.2, "atoms_from_its_middle_ang": ["Mn 0.78 1.32 -0.43", "Mn -1.99 1.15 -0.37", "Mn -0.04 0.03 1.59", "Mn 2.01 -1.16 -0.37", "Mn -0.75 -1.34 -0.43"], "nearest_slab_atoms_ang": ["Ru 0.67 2.79 -2.45", "Ru -2.09 -1.98 -2.45", "Ru 0.68 -2.00 -2.44", "Ru 2.08 0.41 -2.44", "Ru -0.67 0.39 -2.43", "Ru 3.39 -1.96 -2.45", "Ru -2.02 2.77 -2.44", "Ru -3.42 0.37 -2.44"]}}, "lone_adatom": {"binding_against_the_free_atom_eV": {"r²SCAN+rVV10": 3.65, "RPBE": 3.05, "PBEsol": 3.99}, "in_r²SCAN+rVV10": {"each_atom's_nearest_in_the_slab_ang": ["Ru 2.54, Ru 2.54, Ru 2.54"], "heights_over_the_clean_slab's_highest_atom_but_H_ang": [1.97], "largest_move_of_a_slab_atom_but_H_ang": 0.07, "bader_charge_e": 0.59, "atoms'_Hirshfeld_moments_muB": [4.4], "moment_of_the_cell_muB": 3.7, "work_function_eV": 4.53}}, "free_atom's_unpaired_electrons": {"r²SCAN+rVV10": 5.0, "RPBE": 5.0, "PBEsol": 5.0}, "clean_slab_in_r²SCAN+rVV10": {"work_function_eV": 5.15}, "other_runs": "Those of the lone adatom, the clean slab and the other references are in this pair's record of two atoms, and each smaller cluster's in its own.", "notes_on_the_results": {"doubts": ["The program questioned the state or energy of the flat cluster in r²SCAN+rVV10 (unconfirmed_state)."]}, "run_times": ["search for a cluster's structures on the learned potential PET-MAD-S v1.6.0 (69 atoms): 673 s on 8 vCPUs (AMD EPYC).", "search for a cluster's structures on the learned potential PET-OMat-S v1.0.0 (69 atoms): 457 s on 8 vCPUs (AMD EPYC).", "r²SCAN+rVV10 points of a first look at a cluster (first steps chosen on PET-MAD-S v1.6.0, corrected to them), in the DFT code, 11 runs (69 atoms): 366 to 1,371 s each on 8 vCPUs (AMD EPYC, AMD EPYC 9755, Intel Xeon).", "r²SCAN+rVV10 points of a first look at a cluster (first steps chosen on PET-OMat-S v1.0.0, corrected to them), in the DFT code, 11 runs (69 atoms): 263 to 685 s each on 8 vCPUs (AMD EPYC, AMD EPYC 9755, Intel Xeon).", "r²SCAN+rVV10 points that relax a cluster (first steps chosen on PET-OMat-S v1.0.0, corrected to them), in the DFT code, 5 runs (69 atoms): 218 to 1,092 s each on 8 vCPUs (AMD EPYC 9755, Intel Xeon).", "r²SCAN+rVV10 points that relax a cluster (first steps chosen on PET-MAD-S v1.6.0, corrected to them), in the DFT code, 3 runs (69 atoms): 301 to 870 s each on 8 vCPUs (AMD EPYC, AMD EPYC 9755).", "r²SCAN+rVV10 points that relax a cluster, with the search for lower states (first steps chosen on PET-OMat-S v1.0.0, corrected to them), in the DFT code (69 atoms): 3,664 s on 16 vCPUs (Intel Xeon Platinum 8488C).", "r²SCAN+rVV10 points that relax a cluster, with the search for lower states (first steps chosen on PET-MAD-S v1.6.0, corrected to them), in the DFT code (69 atoms): 5,528 s on 16 vCPUs (Intel Xeon).", "RPBE points that relax a cluster, with the search for lower states (first steps chosen on PET-OMat-S v1.0.0, corrected to them), in the DFT code (69 atoms): 844 s on 16 vCPUs (Intel Xeon 6975P-C).", "PBEsol points that relax a cluster, with the search for lower states (first steps chosen on PET-OMat-S v1.0.0, corrected to them), in the DFT code (69 atoms): 689 s on 16 vCPUs (Intel Xeon).", "r²SCAN+rVV10 single points of a cluster lifted off its slab, with the search for lower states, in the DFT code, 2 runs (5 atoms): 492 to 573 s each on 8 vCPUs (AMD EPYC 9755, Intel Xeon).", "RPBE points that relax a cluster, with the search for lower states (first steps chosen on PET-MAD-S v1.6.0, corrected to them), in the DFT code (69 atoms): 1,472 s on 16 vCPUs (Intel Xeon Platinum 8375C).", "PBEsol points that relax a cluster, with the search for lower states (first steps chosen on PET-MAD-S v1.6.0, corrected to them), in the DFT code (69 atoms): 486 s on 16 vCPUs (AMD EPYC)."]}